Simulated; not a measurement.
{"film": "amorphous In–Ga oxide (In:Ga = 2:1)", "defect": "an added O₂ molecule", "series": "O₂ molecules in amorphous In–Ga oxide (In:Ga = 2:1), from site to site", "method": "Plane-wave PAW DFT in our DFT code, at the one k-point (¼, ¼, ¼) and at the film's own fixed lattice. r²SCAN found the structures, with the middle of a smooth cutoff at 330 eV in the searches and then at 540 eV. HSE06, DD-PBE0 and HISS are single points at those structures, at 510 eV. DD-PBE0 has 1/ε∞ = 0.259 of exact exchange, by the film's calculated ε∞, and HISS is a double range-separated hybrid. An even number of electrons was relaxed without spin, and then tested for a lower magnetic state in r²SCAN, but not in the hybrids. \"HSE06, relaxed\" is no single point, but has each structure converged again in HSE06. At each charge DFT relaxed starting structures about the site. Where a first round of those gave a form of the wanted sort, with an even number of electrons, a learned potential proposed more. The lowest form of that sort was taken, which needn't be the lowest in the cell. Where hops were searched, it then settled, step by step, into any lower minimum that it reaches with its charge kept, either over less than 0.2 eV or, if that minimum is no hop away, by a way no higher than its lowest hop. The film wasn't annealed about it. The two added O stay bonded: as a molecule at 0, a superoxide at −1 and a peroxide at −2. Unlike other even forms, the molecule was relaxed with spin, as a triplet, and has to keep at least 1.4 of its spin of 2 on its own atoms. Two separate added O may lie lower, and so may the charge −4, as two oxide ions. The first starts lay within about 3.5 Å of the chosen O, and were followed wherever they relaxed to. No dispersion correction was added, which would lower a molecule's energy in the film. Its turning and rattling are treated as harmonic vibrations, which is crude in a wide void. A hop moves the defect by over 1.5 Å, or changes which anions are bonded to each other. It keeps its charge all the way, and in r²SCAN has a barrier back of at least 0.15 eV. Ways on which the charge leaves for a band weren't aimed at, and don't count. A hop may only cross the void that it's in, and leaving that can take several times as much, so the lowest doesn't show how mobile it is. It starts beside its cell's widest void, so the barriers to leaving that are probably higher than those between narrower places. Only the triplet's moves to other voids were aimed at, and at most sites only to those in which the molecule has at least 1.6 of its spin. That shuts out narrow voids, and any where it shares its spin with the film's O. A way counts if it keeps 1.4 at every minimum, though it may have less at a saddle. Splitting, or bonding to the film's O as a singlet, may be easier. A hop's barrier is r²SCAN's highest saddle over the start, with no zero-point energy or correction for images. Where it has several, those within 0.1 eV of that one were tested too, and some lower ones, as where its prefactor is large. Its rate adds the waiting time over any of them that lengthens the wait by a quarter or more in some method. An untested one may still be the slowest. A rate is along that one way, and counts no time in any minimum but the start. A hop's end may fall further. A single hop may be undone, so these aren't the activation energies of diffusion. Climbing-image nudged elastic bands (NEBs) ran towards the likeliest neighbouring minima. A saddle was sought at each hump, and any that converged was relaxed down both sides, until saddles, or NEBs with no hump, joined the two ends, or a few rounds had run. The lowest hops found are given, with each sort of end in turn. Rates are from harmonic transition-state theory with quantum modes and no thermal expansion, times Skodje and Truhlar's tunnelling factor for a parabolic barrier. A prefactor is one saddle's rate divided by exp(−barrier/kT), so it includes the zero-point energy, which the barrier leaves out. Every method's rate has r²SCAN's prefactor, in which any other mode within 15 cm⁻¹ of zero counts as 15. The modes are the whole cell's, at the lower cutoff. Structures and charges are r²SCAN's. A way that was still unjoined after a few rounds of NEBs was dropped, unless those put it under every joined hop, in which case more were run. In, Ga and Zn count as bonded to O, F or N within 2.65, 2.35 and 2.5 Å, and to Cl within 0.35 more. Two anions are bonded within 2.1 Å, or 2.3 with Cl. A metal's count of O leaves out an added O₂. Its bond to O is broken or made if it passes that length by 0.15 Å on both sides.", "film's_making": "The film is modelled by 8 cubic, periodic and stoichiometric cells of 180 atoms, with no surface and no hydrogen of their own. A learned potential cooled each from a melt, at 10 K/ps from 1,900 to 700 K, at no pressure. r²SCAN relaxed the cells to zero pressure, though a cube keeps a shear stress of about 1 GPa, and aged them: it put a vacancy (neutral, and +2) or a proton at each O, or a hydride beside each metal atom, relaxed, undid that and relaxed again, and kept any form that was over 0.04 eV lower with no O–O or metal–metal bond. A wider search can still find lower ones. A sputtered or ALD film isn't made so, and its structure may differ.", "known_errors": "At 14 sites of seven such defects in two compositions, r²SCAN's search was repeated with about twice the starts and paths. Two, of F and Cl in an O's place, found lower starts and hadn't ended. Of the others' 14 lowest barriers, eight stayed within 0.05 eV, and six fell, by 3 to 23%, so a lower hop is often missed. Converged again in cells four times as large, in r²SCAN at the lower cutoff, 13 barriers moved by 0.06 eV (root mean square; 4% of their mean), and one of them by about 20%. Another, which moves 26 atoms, didn't converge there. At the same structures, 94 r²SCAN barriers, none of them O₂'s, differed in VASP by 0.05 eV (root mean square; 4% of their mean), and the oxide ion's by 9%. Against the RPA at the same structures, 131 barriers of F, Cl, N₂ and the oxide ion differed by 8% in r²SCAN, 4% in HSE06, 5% in DD-PBE0 and 14% in HISS (root mean squares, over their mean of 1.3 eV). These defects' prefactors weren't tested, and nor was the harmonic approximation.", "lab_check": "We know of no measured barrier or rate that is surely this defect's, so these values are unchecked.", "cell": {"atoms": "In48 Ga24 O108", "side_Å": 13.2, "film's_density_g/cm³": 6.44}, "site": "cell 5, site 177, an O that was chosen beside its cell's widest void", "charges": [{"charge": "0", "start": {"it_is": "a triplet O₂ molecule", "bonds": ["O–O at 1.225 Å"], "its_anions": [{"atom": "O", "its_metals_(and_how_many_O_each_has)": "none", "Bader_charge_e": -0.13, "spin": 0.83}, {"atom": "O", "its_metals_(and_how_many_O_each_has)": "In at 2.62 Å (5 O)", "Bader_charge_e": -0.14, "spin": 0.83}]}, "other_charges'_lowest_forms,_with_electrons_at_the_conduction_edge": {"−1": {"away_Å": 0.7, "over_this_start,_with_that_move_but_no_barrier_eV": {"r²SCAN": -0.47, "HSE06": -0.71, "DD-PBE0": -1.06, "HISS": -1.23, "HSE06, relaxed": -0.76}}, "−2": {"away_Å": 6.8, "over_this_start,_with_that_move_but_no_barrier_eV": {"r²SCAN": -1.01, "HSE06": -1.54, "DD-PBE0": -2.24, "HISS": -2.62, "HSE06, relaxed": -1.57}}}, "search": "12 relaxations at neighbouring places, 10 NEBs and 10 saddles, some of which may be the same", "hops": [{"hop": "O₂ moves to another place", "its_move_Å": 4.43, "saddles_on_the_way": 2, "film's_change": {"furthest_move": "O by 5.01 Å", "move_over_0.5_Å": "6 O", "bonds_broken": "2 In–O and 1 Ga–O", "bonds_made": "3 In–O"}, "saddle": {"its_unstable_mode_moves_most": "O", "bonds": ["O–O at 1.238 Å"], "its_anions": [{"atom": "O", "its_metals_(and_how_many_O_each_has)": "In at 2.31 Å (5 O)", "Bader_charge_e": -0.19, "spin": 0.74}, {"atom": "O", "its_metals_(and_how_many_O_each_has)": "none", "Bader_charge_e": -0.11, "spin": 0.86}], "atoms_within_3.5_Å_of_the_moving_O_xyz": "O 0.00 0.00 0.00; O 0.41 0.58 -1.01; O 2.00 -1.25 -0.45; O 0.55 1.15 2.05; O -1.35 -1.33 -1.53; In 0.42 -2.37 -1.20; In 2.36 1.18 0.76; In -1.54 0.60 -2.25; O -2.25 -0.99 1.42; O -2.13 1.82 -0.61; O 1.05 2.66 -0.19; In -0.73 2.71 0.95; In -0.93 -0.02 2.97; Ga -2.46 -2.01 -0.16", "imaginary_wavenumber_cm⁻¹": 48}, "end": {"it_is": "a triplet O₂ molecule", "bonds": ["O–O at 1.216 Å"], "its_anions": [{"atom": "O", "its_metals_(and_how_many_O_each_has)": "none", "Bader_charge_e": -0.09, "spin": 0.85}, {"atom": "O", "its_metals_(and_how_many_O_each_has)": "In at 2.52 Å (6 O)", "Bader_charge_e": -0.12, "spin": 0.84}]}, "end_over_the_start_eV": {"r²SCAN": -0.07, "HSE06": -0.12, "DD-PBE0": -0.12, "HISS": -0.15, "HSE06, relaxed": -0.12}, "barrier_eV": {"r²SCAN": 2.29, "HSE06": 2.33, "DD-PBE0": 2.34}, "barrier's_range_across_methods": {"eV": 0.19, "percent_of_their_mean": 8}, "zero-point_change_eV": -0.01, "other_saddles_that_slow_it": [{"over_r²SCAN's_highest_eV": {"r²SCAN": -0.03, "HSE06": 0.12, "DD-PBE0": 0.14, "HISS": 0.28}, "imaginary_wavenumber_cm⁻¹": 86, "zero-point_change_eV": -0.02, "prefactor_THz": {"100 °C": 14.0, "250 °C": 12.0, "400 °C": 12.0}}], "rates": {"100 °C": {"prefactor_THz": 10.0, "log10_of_the_rate_per_second": {"r²SCAN": -18.0, "HSE06": -20.0, "DD-PBE0": -20.3, "HISS": -24.0}, "range_in_decades": 6.0}, "250 °C": {"prefactor_THz": 10.0, "log10_of_the_rate_per_second": {"r²SCAN": -9.2, "HSE06": -10.5, "DD-PBE0": -10.8, "HISS": -13.4}, "range_in_decades": 4.2}, "400 °C": {"prefactor_THz": 10.0, "log10_of_the_rate_per_second": {"r²SCAN": -4.3, "HSE06": -5.3, "DD-PBE0": -5.5, "HISS": -7.6}, "range_in_decades": 3.2}}, "notes": ["At the saddle, a run in relaxed HSE06 failed.", "Its rates count the other saddle given too, while the barrier and the prefactor beside them are those of r²SCAN's highest alone. A height over it is from single points at both saddles, as the search left them, with spin."]}], "notes": ["r²SCAN's search found a way at about 1.10 eV on which its charge or spin doesn't stay in place, and which isn't counted.", "r²SCAN's search also met a minimum 0.27 eV under the start, with the defect 4.9 Å away and 6 of the atoms moved by over 0.5 Å.", "In r²SCAN, HSE06, DD-PBE0, HISS and relaxed HSE06, another charge's lowest form lies under the top of every hop that was found, so it may sooner change its charge in a film that has free electrons. Doing so in place may take more."]}], "note_on_the_runs": "A run of rough relaxations has up to four, with the time of all and the steps of the longest.", "run_times": ["rough r²SCAN relaxations of a search, in our DFT code, 3 runs (182 atoms): 1,349 to 3,486 s each on 8 vCPUs (AMD EPYC 9755, Intel Xeon).", "rough r²SCAN bands, with their saddles and descents, in our DFT code, 10 runs (182 atoms): 565 to 19,138 s each on 8 vCPUs (AMD EPYC 9755, Intel Xeon).", "r²SCAN saddle search and single point, in our DFT code (182 atoms): 1,475 s on 16 vCPUs (Intel Xeon).", "single points in HSE06, DD-PBE0, HISS, with the search for lower states, in our DFT code, 2 runs (182 atoms): 238 to 252 s each on one H100.", "r²SCAN relaxation and single point, in our DFT code (182 atoms): 2,110 s on 16 vCPUs (Intel Xeon).", "HSE06 relaxation and single point, in our DFT code (182 atoms): 94 s on one H100.", "the whole cell's rough r²SCAN force constants, by finite differences, in our DFT code, 3 runs (182 atoms): 400 to 414 s each on one H100.", "single points in r²SCAN, HSE06, DD-PBE0, HISS, with the search for lower states, in our DFT code, 3 runs (182 atoms): 287 to 340 s each on one H100."]}